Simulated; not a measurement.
{"formula": "Fr2BaP2O6", "space_group": "R-3m", "property": "Bader charges", "method": {"name": "r²SCAN, with Bader's analysis of the density", "program": "our DFT code", "known_error": "In our tests on over 100 crystals, our DFT code's and VASP's mean charges of an element differed by 0.01 e in the median, and by about 0.3 e at most, in perchlorates, where our DFT code's match a calculation with all the electrons."}, "notes": ["A Bader charge is not an oxidation state: in a salt it's usually smaller, and in an alloy it also counts how the atoms share the space.", "Our own script averages the atoms' charges, and gives any maximum of the density on a bond between two like atoms of a non-metal or metalloid to those atoms.", "The values leave out spin–orbit coupling.", "The remaining notes are on the crystal's structure and ground state.", "Nearly all the compounds of Fr from which the hull is built are copies of like elements' compounds, so a missing competing phase is likelier than usual.", "The gap in r²SCAN is typically 20 to 30% too narrow, by our tests."], "values": {"mean_charges_e": {"Fr": 0.89, "Ba": 1.69, "P": 3.02, "O": -1.58}, "mean_basin_volumes_Å3": {"Fr": 37.3, "Ba": 24.8, "P": 5.5, "O": 17.5}}, "structure": {"cell": {"a": 6.41, "c": 18.139}, "sites": [["Fr", "6c", 0, 0, 0.2307], ["Ba", "3a", 0, 0, 0], ["P", "6c", 0, 0, 0.4393], ["O", "18h", 0.1326, 0.8674, 0.5853]], "relaxed_in": "r²SCAN", "starting_structure": "a guess, made by putting other elements into another crystal's structure, with its cell estimated from like compounds, by learned potentials and a fit to DFT's volumes"}, "ground_state": {"method": "r²SCAN", "program": "our DFT code", "energy_above_hull_meV_per_atom": 9, "magnetic_order": "none"}, "run_times": {"this_property": ["Our DFT code, r²SCAN single point with Bader charges (11 atoms, 200 k-points): 24 s on 4 vCPUs (Intel Xeon)."]}}